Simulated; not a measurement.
{"formula": "KScP2S6", "space_group": "Fdd2", "property": "orbital make-up of the electronic states", "method": {"name": "r²SCAN+rVV10, with Löwdin's projections of the states", "program": "our DFT code", "known_error": "In our tests on 61 crystals, our DFT code and VASP agreed within 0.05 eV on a centre and 1 point on a share nine times in ten, but another choice of orbitals often changes a share by 10 to 60% of itself, and typically moves a centre by 0.1 eV, or by 0.3 for an early metal's d and 0.7 for a metal's p."}, "notes": ["Our DFT code projects the states on free atoms' orbitals, made orthogonal by Löwdin's method, and our own script averages over energy, so counts and shares are approximate.", "A shell's centre is the mean energy of the middle 80% of its filled states, over all its element's atoms, and its marks are the means around their 10% and 90% points. Its count includes its share of the bonds, so a formally empty shell has one too.", "Energies are from the valence-band top, and states are counted down to −17 eV. A shell may have gaps between its marks, so its centre is a mean and needn't be a level. Weight in a distant band can pull a mark far out, and the centre too.", "The shares of the highest filled and the lowest empty state are means over any states that are degenerate with them. Those within 0.3 eV can differ, since a flatter band nearby can outweigh that state.", "The rest of the states lies in shells that aren't named, such as most elements' outer s, or in no orbital, as between the atoms. Most metals' empty p shells aren't projected on, so their neighbours' counts and shares take in part of that weight.", "The d shell of Sc is wide enough to take in part of the neighbours' states, so its weight in the filled states can be too high.", "The remaining notes are on the crystal's structure and ground state.", "The gap in r²SCAN+rVV10 is typically 20 to 30% too narrow, by our tests."], "values": {"filled_shells": {"K 3p": {"electrons_per_atom": 6.0, "centre_eV": -12.32, "lower_mark_eV": -12.7, "upper_mark_eV": -12.0}, "Sc 3d": {"electrons_per_atom": 1.6, "centre_eV": null, "lower_mark_eV": null, "upper_mark_eV": -0.6}, "P 3p": {"electrons_per_atom": 2.9, "centre_eV": null, "lower_mark_eV": null, "upper_mark_eV": -2.8}, "S 3p": {"electrons_per_atom": 4.6, "centre_eV": -1.9, "lower_mark_eV": -5.2, "upper_mark_eV": -0.3}}, "shares_within_0.3_eV_of_the_valence_band_top_percent": {"S 3p": 92, "P 3p": 3, "Sc 3d": 2, "the rest": 3}, "shares_within_0.3_eV_of_the_conduction_band_bottom_percent": {"Sc 3d": 64, "S 3p": 16, "P 3p": 6, "the rest": 14}, "shares_of_the_highest_filled_state_percent": {"S 3p": 91, "P 3p": 4, "Sc 3d": 1, "the rest": 4}, "shares_of_the_lowest_empty_state_percent": {"Sc 3d": 64, "S 3p": 13, "P 3p": 6, "the rest": 16}}, "structure": {"cell": {"a": 8.924, "b": 11.044, "c": 22.148}, "sites": [["K", "8a", 0, 0, 0], ["Sc", "8a", 0, 0, 0.3417], ["P", "16b", 0.1023, 0.439, 0.6791], ["S", "16b", 0.0097, 0.2337, 0.3601], ["S", "16b", 0.0303, 0.2668, 0.6665], ["S", "16b", 0.0482, 0.2183, 0.5104]], "relaxed_in": "r²SCAN+rVV10", "starting_structure": "a guess, made by putting other elements into another crystal's structure, and relaxing or resizing it with learned potentials"}, "ground_state": {"method": "r²SCAN+rVV10", "program": "our DFT code", "energy_above_hull_meV_per_atom": 0, "magnetic_order": "none"}, "notes_on_the_results": {"notes": ["Part of Sc 3d lies far down, among the s bands, which pull its lower mark down to −9.0 eV, and can pull its centre too, which comes out at −2.18 eV, so neither is given as a value.", "Part of P 3p lies far down, among the s bands, which pull its lower mark down to −12.6 eV, and can pull its centre too, which comes out at −6.77 eV, so neither is given as a value.", "The highest energy at which K 3p holds most of the states is −12.14 eV, with no empty range between that and the next filled states."]}, "run_times": {"this_property": ["Our DFT code, r²SCAN+rVV10 single point with density of states (20 atoms, 4×4×4 k-mesh, 9×9×9 k-mesh for the density of states): 2.2 min on 16 vCPUs (Intel Xeon)."]}}